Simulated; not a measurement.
{"title": "Ordered monolayers of R–PO(OH)₂ (R = octyl) on bare wurtzite ZnO(10-10)", "method": "Plane-wave PAW DFT in VASP 6.6.1, at 0 K with no vibrations. rev-vdW-DF2 relaxed the structures, and r²SCAN+rVV10, optB88-vdW and BEEF-vdW are single points on those. The three vdW-DFs use VASP's recommended PAW datasets at 500 eV, and r²SCAN+rVV10 harder ones at 600 eV. The single points have real-space projectors, a dipole correction and on a metal a finer mesh of k-points than the relaxations. Smearing is Gaussian, of 0.15 eV on a metal and otherwise 0.03, and energies are extrapolated to none. At each density, rigid molecules with extended chains were packed from random starts, the learned potential PET-MAD-S with D3 relaxed and varied the best of those, and DFT relaxed the lowest few. The free molecule is the lowest of up to four conformers, with its chain extended. A second search on the potential began from the lowest arrangements of the heads and their protons that it had found with ethyl tails.", "known_errors": "This kind of calculation missed our marks against measured monolayers, each of which was compared at its measured density, or else at the one with the lowest energy per molecule. For 33 layers the change of work function was off by 0.5 to 0.6 eV (69 to 87%, by the functional), mostly too negative, which is about as poor as guessing one value. Only 8 of those were measured from a clean face, and there rev-vdW-DF2 was off by 0.4 eV (56%). The tilts of 22 were off by 23° (109%), mostly too large. The thicknesses of 13 were off by 18%, and the densities of 18 by 19%, both mostly too small. The energies are unchecked. A second, harder search of 55 random layers found a packing over 0.1 eV lower for 3 of them, by up to 0.3 eV (16%). It moved their changes of work function, which depend strongly on the packing, by about 0.14 eV (12%) on average, and by up to 1.6 eV. Finer k-points moved 16 layers' energies by at most 0.02 eV (0.3% on average). The layer is a perfect crystal with at most three molecules in its cell, on a flat face. So small a cell can space the heads unevenly, which overstates a layer's crowding. A real layer has disordered chains, domains and pinholes, and may rebuild the face, as thiolates do on Cu, Ag and Au by binding adatoms. The search started from the stated form of the head, with acidic protons free to move, so another form may be lower. No barrier to forming the layer, or to its falling apart, was calculated. The energies leave out the entropy that a gas loses on binding, and any solvent, so they don't by themselves say which density forms. ", "face": {"name": "bare wurtzite ZnO(10-10)", "made": "The slab was cut from the bulk crystal, with 4 bilayers, of which the lowest 2 are held. Its back is bare and relaxed. It keeps the lattice constants of r²SCAN+rVV10, and was relaxed again in each layer's own cell."}, "molecule": {"formula": "C₈H₁₉O₃P", "smiles": "OP(=O)(O)CCCCCCCC", "R": "octyl"}, "equation": "R–PO(OH)₂ → RPO₃H* + H*", "notation": "* marks what is on the face, and a negative energy is downhill from the clean face and the gas. The H* is on one of the face's anions. A tilt is from the face's normal, and the thickness runs from the clean face's highest atom to each molecule's highest, both other than H, and is averaged over the cell's molecules. The change of work function is that of the vacuum level over the face, against that under the slab. It leaves out band bending.", "layers": [{"molecules_per_nm²": 3.98, "area_per_molecule_Å²": 25.1, "molecules_in_the_cell": 2, "k_points": "2×3", "energy_of_the_equation_per_molecule_eV": {"rev-vdW-DF2": -3.46, "r²SCAN+rVV10": -3.71, "optB88-vdW": -3.87, "BEEF-vdW": -3.08}, "energy_per_area_in_rev-vdW-DF2_eV_per_nm²": -13.8, "change_of_work_function_eV": {"rev-vdW-DF2": -0.29, "r²SCAN+rVV10": -0.18, "optB88-vdW": -0.28, "BEEF-vdW": -0.15}, "tilt_of_each_tail_degrees": [39, 42], "thickness_Å": 10.8, "gauche_bonds_within_the_cell's_tails": 0, "each_molecule's_bonds_to_the_face_Å": ["O–Zn 1.91", "O–Zn 1.91, O–Zn 1.96"], "packings_relaxed_with_the_potential": 476, "DFT's_other_packings_above_it_eV_per_molecule": [0.04, 0.04], "doubts": ["Some of these results are doubtful; see the notes after them."], "notes_on_the_results": {"doubts": ["A proton has passed between the cell's heads, which hold 0 and 2 acidic H, so the equation gives only their average form."]}}, {"molecules_per_nm²": 2.98, "area_per_molecule_Å²": 33.5, "molecules_in_the_cell": 1, "k_points": "3×3", "energy_of_the_equation_per_molecule_eV": {"rev-vdW-DF2": -3.78, "r²SCAN+rVV10": -4.05, "optB88-vdW": -4.16, "BEEF-vdW": -3.44}, "energy_per_area_in_rev-vdW-DF2_eV_per_nm²": -11.3, "change_of_work_function_eV": {"rev-vdW-DF2": -0.61, "r²SCAN+rVV10": -0.52, "optB88-vdW": -0.61, "BEEF-vdW": -0.49}, "tilt_of_each_tail_degrees": [54], "thickness_Å": 9.0, "gauche_bonds_within_the_cell's_tails": 0, "each_molecule's_bonds_to_the_face_Å": ["O–Zn 1.95, O–Zn 1.98"], "packings_relaxed_with_the_potential": 240, "DFT's_other_packings_above_it_eV_per_molecule": [0.03, 0.15]}, {"molecules_per_nm²": 2.39, "area_per_molecule_Å²": 41.9, "molecules_in_the_cell": 2, "k_points": "2×2", "energy_of_the_equation_per_molecule_eV": {"rev-vdW-DF2": -3.74, "r²SCAN+rVV10": -4.03, "optB88-vdW": -4.1, "BEEF-vdW": -3.43}, "energy_per_area_in_rev-vdW-DF2_eV_per_nm²": -8.9, "change_of_work_function_eV": {"rev-vdW-DF2": -0.12, "r²SCAN+rVV10": -0.03, "optB88-vdW": -0.11, "BEEF-vdW": 0.0}, "tilt_of_each_tail_degrees": [63, 63], "thickness_Å": 8.0, "gauche_bonds_within_the_cell's_tails": 0, "each_molecule's_bonds_to_the_face_Å": ["O–Zn 1.92, O–Zn 1.96", "O–Zn 1.91, O–Zn 1.95"], "packings_relaxed_with_the_potential": 479, "DFT's_other_packings_above_it_eV_per_molecule": [0.01, 0.09], "notes_on_the_results": {"doubts": ["Protons moved as it relaxed. In each cell the molecules have given 3 to the face, where by the equation they give 2. The values are of the relaxed structure."]}}], "between_the_densities": {"molecules_per_nm²_with_the_lowest_energy_per_molecule": {"rev-vdW-DF2": 2.98, "r²SCAN+rVV10": 2.98, "optB88-vdW": 2.98, "BEEF-vdW": 2.98}, "one_density_is_within_0.05_eV_of_the_lowest_in_every_method": true, "energy_of_each_added_molecule_eV": {"from 2.39 to 2.98 per nm²": {"rev-vdW-DF2": -3.9, "r²SCAN+rVV10": -4.1, "optB88-vdW": -4.4, "BEEF-vdW": -3.5}, "from 2.98 to 3.98 per nm²": {"rev-vdW-DF2": -2.5, "r²SCAN+rVV10": -2.7, "optB88-vdW": -3.0, "BEEF-vdW": -2.0}}, "note": "An added molecule's energy is a small difference between two layers, which magnifies their errors several times."}, "structure_of_one_layer": {"molecules_per_nm²": 3.98, "cell_Å": [[-6.451, 5.196, 0.0], [-3.226, -5.196, 0.0], [0.0, 0.0, 42.0]], "atoms_Å": ["Zn -8.07 0.16 1.34 held", "O -4.84 1.97 1.00 held", "Zn -3.23 2.58 1.82 held", "O -6.46 -0.66 1.96 held", "Zn -6.45 5.18 3.88 held", "O -6.45 1.94 3.77 held", "Zn -4.84 2.56 4.68 held", "O -8.06 -0.67 4.76 held", "Zn -8.05 -0.04 6.64", "O -4.83 1.94 6.60", "Zn -6.46 2.52 7.57", "O -6.46 4.50 7.54", "Zn -6.40 -0.06 9.53", "O -6.47 1.92 9.48", "Zn -4.84 2.51 10.40", "O -8.11 -0.67 10.35", "Zn -4.84 0.16 1.34 held", "O -4.84 -3.22 1.00 held", "Zn -3.23 -2.62 1.82 held", "O -3.23 -0.66 1.96 held", "Zn -6.45 -0.02 3.88 held", "O -3.22 1.94 3.77 held", "Zn -4.84 -2.64 4.68 held", "O -4.84 -0.67 4.76 held", "Zn -4.83 -0.05 6.67", "O -4.83 -3.24 6.59", "Zn -3.21 2.54 7.60", "O -6.45 -0.66 7.63", "Zn -3.27 -0.05 9.59", "O -3.18 1.93 9.49", "Zn -4.83 -2.65 10.54", "O -4.86 -0.69 10.52", "Zn -1.62 0.16 1.34 held", "O -8.07 1.97 1.00 held", "Zn -6.45 2.58 1.82 held", "O -6.46 4.54 1.96 held", "Zn -3.23 -0.02 3.88 held", "O -3.22 -3.26 3.77 held", "Zn -8.06 2.56 4.68 held", "O -1.61 -0.67 4.76 held", "Zn -1.64 -0.02 6.64", "O -8.08 1.94 6.59", "Zn -3.23 -2.61 7.57", "O -3.22 -0.63 7.66", "Zn -6.47 5.20 9.35", "O -3.24 -3.24 9.44", "Zn -1.62 -2.74 10.49", "O -1.56 -0.71 10.41", "O -4.58 2.33 12.28", "P -4.67 1.25 13.34", "O -5.41 -0.04 12.87", "O -3.21 0.89 13.82", "C -5.57 1.86 14.77", "C -4.79 2.96 15.51", "C -5.56 3.51 16.71", "C -4.76 4.52 17.53", "C -5.54 5.09 18.71", "C -4.75 6.10 19.54", "C -5.55 6.68 20.71", "C -4.75 7.70 21.52", "H -2.48 1.33 13.24", "H -5.78 1.01 15.44", "H -6.53 2.24 14.38", "H -4.55 3.78 14.81", "H -3.82 2.55 15.86", "H -5.87 2.67 17.37", "H -6.51 3.98 16.36", "H -4.43 5.35 16.87", "H -3.83 4.04 17.90", "H -6.47 5.57 18.34", "H -5.87 4.26 19.36", "H -3.83 5.62 19.92", "H -4.41 6.93 18.88", "H -5.88 5.86 21.36", "H -6.46 7.16 20.31", "H -5.34 8.11 22.35", "H -4.43 8.55 20.89", "H -3.84 7.24 21.95", "O -1.97 -3.09 12.34", "P -3.17 -3.92 12.85", "O -4.54 -3.30 12.36", "O -3.11 -5.39 12.42", "C -3.19 -3.76 14.65", "C -3.37 -2.31 15.11", "C -3.30 -2.15 16.63", "C -3.48 -0.70 17.09", "C -3.32 -0.51 18.59", "C -3.47 0.94 19.05", "C -3.25 1.13 20.55", "C -3.37 2.59 20.98", "H -1.97 -5.66 11.30", "H -2.23 -4.18 15.01", "H -4.00 -4.40 15.03", "H -4.34 -1.92 14.74", "H -2.60 -1.67 14.64", "H -2.32 -2.53 16.99", "H -4.07 -2.79 17.10", "H -4.49 -0.35 16.78", "H -2.76 -0.06 16.55", "H -4.05 -1.14 19.13", "H -2.32 -0.89 18.90", "H -2.74 1.57 18.49", "H -4.47 1.31 18.77", "H -2.26 0.74 20.82", "H -3.99 0.52 21.10", "H -3.17 2.71 22.06", "H -4.37 2.99 20.77", "H -2.64 3.22 20.44", "H -1.23 -0.47 11.34", "H -5.13 -0.35 11.88"]}, "run_times": ["rev-vdW-DF2 relaxation of a molecule in VASP, with the learned potential PET-MAD-S choosing the steps, 4 runs (31 atoms): 406 to 775 s each on 32 vCPUs (AMD EPYC).", "single points of a molecule in VASP, in rev-vdW-DF2, optB88-vdW, BEEF-vdW (31 atoms): 419 s on 32 vCPUs (AMD EPYC).", "single points of a molecule in VASP, in r²SCAN+rVV10 (31 atoms): 472 s on 32 vCPUs (AMD EPYC).", "search over packings with the learned potential PET-MAD-S and D3, 20 runs (74 to 142 atoms): 709 to 1,759 s each on 32 vCPUs (AMD EPYC, Intel Xeon).", "rev-vdW-DF2 relaxation in VASP, with the learned potential PET-MAD-S choosing the steps, 12 runs (63 to 142 atoms): 293 to 1,668 s each on 32 vCPUs (AMD EPYC, Intel Xeon).", "rev-vdW-DF2 relaxation in VASP, with the learned potential PET-MAD-S choosing the steps, 5 runs (32 to 48 atoms): 331 to 1,133 s each on 16 vCPUs (AMD EPYC, Intel Xeon).", "single points in VASP, in rev-vdW-DF2, optB88-vdW, BEEF-vdW, 4 runs (63 to 142 atoms): 642 to 2,473 s each on 32 vCPUs (AMD EPYC).", "single points in VASP, in r²SCAN+rVV10, 6 runs (32 to 142 atoms): 625 to 3,353 s each on 32 vCPUs (AMD EPYC, Intel Xeon).", "single points in VASP, in rev-vdW-DF2, with spin, 3 runs (63 to 142 atoms): 565 to 1,099 s each on 32 vCPUs (AMD EPYC).", "single points in VASP, in rev-vdW-DF2, optB88-vdW, BEEF-vdW, 2 runs (32 to 48 atoms): 1,223 to 1,798 s each on 16 vCPUs (AMD EPYC).", "search over packings with the learned potential PET-MAD-S and D3, 10 runs (45 to 63 atoms): 221 to 564 s each on 16 vCPUs (AMD EPYC, Intel Xeon)."]}